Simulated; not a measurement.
{"material": "I-42d CuInS₂(110) on P2₁/c SrNb₂O₆(010)", "family": "junctions of semiconductors and insulators", "design": {"substrate": "SrNb2O6", "film": "CuInS2", "fit": 1}, "method": "One abrupt interface between two stoichiometric slabs in vacuum, at 0 K, with the film strained to the substrate. Indices are on the axes of each space group's standard setting. Each crystal was relaxed beforehand in r²SCAN+rVV10 in VASP. The learned potential PET-MAD ranked its faces and endings, and with D3 chose the arrangement, and but for magnetic metals and some other magnets set the film's thinning and inner displacements and each slab's far face, which DFT holds as they are. r²SCAN+rVV10 in our DFT code (PAW, 480 eV, dipole correction) relaxed up to 6 Å on each side of the interface, and the same atoms of each slab alone, for up to three pairs of endings. The values are those of the pair with the highest work of separation less the cost of its two cuts, which is the potential's less what the bare slabs gain in DFT. Band edges are those of the unstrained bulk crystals in HSE06, plus any spin–orbit shift from r²SCAN in VASP, lined up by the atoms' potentials in each slab's middle, and followed to the interface along any field there.", "check_against_measurements": {"summary": "The valence offsets were compared with published measurements on 103 pairs, whatever face was measured, and the conduction offsets on 40, many of them derived from measured gaps. They were 0.91 and 0.93 eV off (root mean square). Half of the valence offsets were within 0.38 eV, but 19 missed by over 1 eV, and the worst by 3.9 eV. Sorted afterwards, those with a face that is said to be made neutral by a partly filled plane, or with a warning of a field, did no better than predicting no change, and those with a gap of over 6 eV were about 1.2 eV off. The work and the dipole are unchecked. About a fifth of the library was added after this comparison: most of its magnets, ordered alloys and semimetals, every crystal of over 24 atoms, and those with Pr, Nd or a noble gas.", "properties": {"valence offset": {"bar": "missed, with a mean error in a change of 0.92 eV, against a bar of 0.35 and 1.76 for predicting no change", "least_change_taken_as_resolved": "0.95 eV"}, "conduction offset": {"bar": "missed, with a mean error in a change of 0.70 eV, against a bar of 0.35 and 1.42 for predicting no change", "least_change_taken_as_resolved": "0.95 eV"}}}, "known_limit": "Our DFT code often warns that a k-mesh, which is shifted off Γ, lacks the crystal's symmetry. For 107 bulk crystals with that warning, the HSE06 gaps were within 0.1 eV of VASP's. Its effect on the slabs is untested.", "warnings": ["Only those faces of SrNb₂O₆ that have small cells were tried, so it may have one of lower energy.", "Nothing tests how far the two crystals would react in time, or whether this interface could be grown. Other faces, endings or oxygen contents can give very different values."], "substrate": {"formula": "SrNb2O6", "space_group": "P2_1/c", "lattice_lengths_A": [7.688, 5.586, 11.003], "face": "(010)", "cells_in_the_ending": 1, "outer_planes_before_relaxing": "O₂, O₃ at 0.4 Å, SrNb₂O at 1.0 Å, SrNb₂O at 1.4 Å", "on_the_relaxed_bare_face": "each element's outermost atom lies at a depth of 0.0 Å for O, 1.0 Å for Nb and 1.2 Å for Sr", "hse06_gap_eV": 4.51, "r2scan_rvv10_gap_without_spin_orbit_coupling_eV": 3.51, "spin_orbit_coupling_included": true, "bare_ionisation_energy_eV": 7.72, "bare_electron_affinity_eV": 3.21}, "film": {"formula": "CuInS2", "space_group": "I-42d", "lattice_lengths_A": [5.497, 5.497, 11.102], "face": "(110)", "cells_in_the_ending": 1, "outer_planes_before_relaxing": "CuInS₂, CuInS₂ at 2.1 Å", "on_the_relaxed_bare_face": "each element's outermost atom lies at a depth of 0.0 Å for S, 0.7 Å for In and 0.8 Å for Cu", "note": "The lattice lengths are the unstrained crystal's, and the bare levels the strained film's.", "hse06_gap_eV": 1.19, "r2scan_rvv10_gap_without_spin_orbit_coupling_eV": 0.36, "spin_orbit_coupling_included": true, "bare_ionisation_energy_eV": 5.82, "bare_electron_affinity_eV": 4.63}, "fit": "2 cells of CuInS₂(110) on 1 of SrNb₂O₆(010), with [1-10] along [100], in 84.6 Å² and 222 atoms; the film is strained by −0.7% and −1.3% in the plane and +1.1% along its normal", "values": {"valence_offset_eV": 3.14, "conduction_offset_eV": -0.18, "work_of_separation_J_per_m2": 0.54, "shortest_distance_across_A": 2.19, "interface_dipole_eV": 1.24, "alignment": "straddling (type I), with the lower conduction edge in CuInS₂ and the higher valence edge in CuInS₂"}, "standard_errors": {}, "definitions": {"valence_offset_eV": "The film's valence edge less the substrate's.", "conduction_offset_eV": "The film's conduction edge less the substrate's.", "work_of_separation_J_per_m2": "The energy to part the interface into two relaxed slabs, with the film still strained.", "shortest_distance_across_A": "The shortest distance between an atom of the substrate and one of the film.", "interface_dipole_eV": "How far joining raises the film's levels against the substrate's, from where a common vacuum level puts them."}, "search": ["the learned potential PET-MAD, with D3's dispersion, relaxed 32 placings, and has a work of separation of 0.60 J/m² for this one", "SrNb₂O₆ ends, before relaxing and in one cell of its face, in O₂, O₃ at 0.4 Å, SrNb₂O at 1.0 Å, SrNb₂O at 1.4 Å", "CuInS₂ ends, before relaxing and in one cell of its face, in CuInS₂, CuInS₂ at 2.1 Å"], "other_endings": [], "bonding": "shortest distance across 2.19 Å (In–O, the film's atom first); contacts within 1.17 times their covalent radii and 0.7 Å of both atoms' shortest: In–O 2.4 per nm² at 2.19–2.29 Å, S–Sr 2.4 per nm² at 2.88–3.05 Å", "structure": {"cell_A": [[7.688, 0.0, 0.0], [0.068, 11.002, 0.0], [0.0, 0.0, 56.0]], "symbols": "O O O O O Sr Nb O Nb Nb O Nb Sr O O O O O O O O O O Sr Nb O Nb Nb O Nb Sr O O O O O O O O O O Sr Nb O Nb Nb O Nb Sr O O O O O O O O O O Sr Nb O Nb Nb O Nb Sr O O O O O O O O O O Sr Nb O Nb Nb O Nb Sr O O O O O O O O O O Sr Nb O Nb Nb O Nb Sr O O O O O O O O O O Sr Nb O Nb Nb O Nb Sr O O O O O S Cu In S S Cu In S S Cu In S S Cu In S S Cu In S S Cu In S S Cu In S S Cu In S S Cu In S S Cu In S S Cu In S S Cu In S S Cu In S S Cu In S S Cu In S S Cu In S S Cu In S S Cu In S S Cu In S S Cu In S S Cu In S S Cu In S S Cu In S S Cu In S", "substrate_atoms": 126, "positions_from_the_learned_potential_A": [[3.73, 0.2, 6.68], [0.1, 0.2, 6.67], [5.83, 9.2, 7.02], [3.61, 3.3, 7.11], [0.25, 3.3, 7.12], [5.8, 6.05, 7.9], [4.01, 9.54, 7.67], [5.77, 1.58, 8.0], [7.74, 9.54, 7.67], [0.03, 1.71, 7.89], [1.99, 9.26, 7.56], [3.83, 1.71, 7.89], [1.95, 4.87, 8.14], [7.53, 7.68, 8.46], [4.09, 7.69, 8.47], [1.93, 1.41, 8.48], [7.54, 10.48, 9.19], [4.18, 10.47, 9.2], [4.13, 5.15, 9.36], [7.46, 5.14, 9.36], [1.95, 6.83, 9.85], [4.1, 2.29, 9.89], [7.47, 2.27, 9.89], [2.0, 10.73, 10.45], [3.75, 7.1, 10.39], [1.95, 3.94, 10.48], [7.73, 7.11, 10.41], [0.08, 3.9, 10.78], [5.8, 7.09, 10.57], [4.01, 3.91, 10.81], [5.78, 0.52, 10.78], [0.44, 8.68, 11.37], [3.5, 8.67, 11.39], [5.8, 4.04, 11.4], [0.26, 5.81, 11.82], [3.66, 5.8, 11.82], [3.59, 0.29, 12.18], [0.27, 0.29, 12.19], [5.84, 9.58, 12.62], [3.47, 3.17, 12.63], [0.4, 3.18, 12.66], [5.8, 5.93, 13.21], [4.08, 9.43, 13.22], [5.76, 1.62, 13.23], [0.15, 9.42, 13.26], [7.61, 1.59, 13.56], [1.99, 9.39, 13.6], [3.68, 1.57, 13.6], [1.95, 5.08, 13.61], [7.36, 7.82, 14.17], [4.29, 7.83, 14.2], [1.91, 1.42, 14.21], [7.49, 10.72, 14.63], [4.17, 10.72, 14.64], [4.14, 5.22, 14.98], [7.46, 5.21, 14.98], [1.95, 6.92, 15.41], [4.26, 2.33, 15.42], [7.33, 2.32, 15.45], [1.99, 10.58, 16.01], [3.71, 7.07, 16.01], [1.96, 3.88, 16.02], [7.64, 7.09, 16.05], [0.11, 3.91, 16.36], [5.8, 7.12, 16.39], [4.04, 3.93, 16.4], [5.77, 0.42, 16.4], [0.43, 8.68, 16.96], [3.5, 8.67, 16.99], [5.81, 4.08, 17.0], [0.3, 5.79, 17.43], [3.62, 5.79, 17.43], [3.59, 0.29, 17.77], [0.27, 0.29, 17.78], [5.84, 9.58, 18.2], [3.47, 3.17, 18.21], [0.4, 3.18, 18.24], [5.8, 5.93, 18.8], [4.08, 9.43, 18.8], [5.76, 1.62, 18.81], [0.15, 9.42, 18.84], [7.61, 1.59, 19.15], [1.99, 9.39, 19.18], [3.68, 1.57, 19.19], [1.95, 5.08, 19.2], [7.36, 7.82, 19.75], [4.29, 7.83, 19.78], [1.91, 1.42, 19.79], [7.49, 10.72, 20.22], [4.17, 10.72, 20.22], [4.11, 5.23, 20.59], [7.51, 5.23, 20.57], [1.99, 7.02, 21.07], [4.27, 2.34, 21.03], [7.31, 2.33, 21.05], [1.99, 10.47, 21.58], [3.94, 7.13, 21.67], [1.96, 3.93, 21.78], [0.15, 7.11, 21.59], [0.04, 3.92, 21.94], [5.83, 7.1, 21.95], [4.01, 3.93, 21.97], [5.73, 0.27, 21.95], [0.3, 8.74, 22.57], [3.68, 8.71, 22.68], [5.82, 4.17, 22.53], [0.3, 5.86, 23.02], [3.67, 5.86, 23.07], [3.52, 0.51, 23.19], [0.21, 0.48, 23.18], [5.79, 9.57, 24.05], [3.66, 3.31, 23.9], [0.26, 3.33, 23.9], [5.88, 5.96, 24.33], [3.87, 9.26, 24.67], [5.78, 1.71, 24.7], [7.67, 9.27, 24.48], [7.68, 1.54, 24.61], [2.0, 9.4, 24.53], [3.69, 1.52, 24.66], [1.96, 4.97, 24.54], [7.5, 7.7, 25.27], [4.12, 7.63, 25.58], [1.91, 1.76, 25.36], [7.71, 10.88, 25.74], [4.06, 10.85, 25.72], [0.11, 7.19, 49.2], [2.06, 2.74, 48.5], [6.07, 2.66, 48.58], [0.36, 1.62, 49.33], [6.1, 10.05, 47.21], [0.14, 0.58, 47.32], [0.1, 5.83, 47.15], [1.93, 10.0, 46.99], [0.06, 1.73, 45.3], [2.1, 8.6, 45.18], [2.1, 3.14, 45.18], [0.29, 7.2, 45.07], [2.24, 9.97, 43.33], [3.99, 0.37, 43.22], [0.14, 0.37, 43.22], [5.86, 9.97, 43.1], [0.08, 7.22, 41.37], [2.08, 3.12, 41.25], [2.11, 8.63, 41.25], [0.27, 1.72, 41.14], [6.09, 9.97, 39.4], [0.14, 0.37, 39.3], [3.99, 0.37, 39.29], [2.02, 9.97, 39.17], [0.05, 1.72, 37.44], [2.12, 8.62, 37.33], [2.08, 3.13, 37.33], [0.3, 7.22, 37.21], [2.24, 9.97, 35.48], [3.99, 0.37, 35.37], [0.14, 0.37, 35.36], [5.86, 9.97, 35.25], [0.08, 7.22, 33.52], [2.08, 3.12, 33.4], [2.11, 8.63, 33.4], [0.27, 1.72, 33.29], [6.1, 10.2, 31.72], [0.12, 0.61, 31.23], [3.97, 0.52, 31.31], [1.97, 10.15, 31.44], [0.05, 1.81, 29.25], [2.14, 8.58, 29.86], [2.11, 3.22, 29.21], [0.31, 7.21, 29.63], [2.35, 9.46, 27.81], [4.02, 10.89, 28.07], [0.34, 10.73, 27.84], [5.86, 9.62, 27.83], [3.92, 1.69, 49.2], [5.94, 8.25, 48.5], [2.26, 8.17, 48.58], [4.24, 7.12, 49.33], [2.22, 4.55, 47.21], [4.01, 6.08, 47.32], [3.91, 0.33, 47.15], [5.74, 4.5, 46.99], [3.94, 7.23, 45.3], [5.91, 3.1, 45.18], [5.98, 8.64, 45.18], [4.1, 1.7, 45.07], [6.05, 4.47, 43.33], [0.18, 5.87, 43.22], [4.02, 5.88, 43.22], [1.98, 4.47, 43.1], [3.89, 1.72, 41.37], [5.96, 8.62, 41.25], [5.92, 3.13, 41.25], [4.15, 7.22, 41.14], [2.21, 4.47, 39.4], [4.02, 5.87, 39.3], [0.18, 5.88, 39.29], [5.83, 4.47, 39.17], [3.93, 7.22, 37.44], [5.93, 3.12, 37.33], [5.96, 8.63, 37.33], [4.11, 1.72, 37.21], [6.05, 4.47, 35.48], [0.18, 5.87, 35.37], [4.02, 5.88, 35.36], [1.98, 4.47, 35.25], [3.89, 1.72, 33.52], [5.96, 8.62, 33.4], [5.92, 3.13, 33.4], [4.15, 7.22, 33.29], [2.24, 4.31, 31.49], [4.09, 5.65, 31.61], [0.23, 5.71, 31.55], [5.9, 4.33, 31.23], [3.92, 7.16, 29.91], [5.94, 3.37, 29.01], [5.95, 8.52, 29.96], [4.16, 1.82, 29.16], [5.8, 4.8, 27.19], [7.62, 5.71, 27.99], [4.04, 6.57, 27.5], [2.0, 4.97, 27.45]], "relaxed_positions_A": [[3.73, 0.2, 6.68], [0.1, 0.2, 6.67], [5.83, 9.2, 7.02], [3.61, 3.3, 7.11], [0.25, 3.3, 7.12], [5.8, 6.05, 7.9], [4.01, 9.54, 7.67], [5.77, 1.58, 8.0], [7.74, 9.54, 7.67], [0.03, 1.71, 7.89], [1.99, 9.26, 7.56], [3.83, 1.71, 7.89], [1.95, 4.87, 8.14], [7.53, 7.68, 8.46], [4.09, 7.69, 8.47], [1.93, 1.41, 8.48], [7.54, 10.48, 9.19], [4.18, 10.47, 9.2], [4.13, 5.15, 9.36], [7.46, 5.14, 9.36], [1.95, 6.83, 9.85], [4.1, 2.29, 9.89], [7.47, 2.27, 9.89], [2.0, 10.73, 10.45], [3.75, 7.1, 10.39], [1.95, 3.94, 10.48], [7.73, 7.11, 10.41], [0.08, 3.9, 10.78], [5.8, 7.09, 10.57], [4.01, 3.91, 10.81], [5.78, 0.52, 10.78], [0.44, 8.68, 11.37], [3.5, 8.67, 11.39], [5.8, 4.04, 11.4], [0.26, 5.81, 11.82], [3.66, 5.8, 11.82], [3.59, 0.29, 12.18], [0.27, 0.29, 12.19], [5.84, 9.58, 12.62], [3.47, 3.17, 12.63], [0.4, 3.18, 12.66], [5.8, 5.93, 13.21], [4.08, 9.43, 13.22], [5.76, 1.62, 13.23], [0.15, 9.42, 13.26], [7.61, 1.59, 13.56], [1.99, 9.39, 13.6], [3.68, 1.57, 13.6], [1.95, 5.08, 13.61], [7.36, 7.82, 14.17], [4.29, 7.83, 14.2], [1.91, 1.42, 14.21], [7.49, 10.72, 14.63], [4.17, 10.72, 14.64], [4.14, 5.22, 14.98], [7.46, 5.21, 14.98], [1.95, 6.92, 15.41], [4.26, 2.33, 15.42], [7.33, 2.32, 15.45], [1.99, 10.58, 16.01], [3.71, 7.07, 16.01], [1.96, 3.88, 16.02], [7.64, 7.09, 16.05], [0.11, 3.91, 16.36], [5.8, 7.12, 16.39], [4.04, 3.93, 16.4], [5.77, 0.42, 16.4], [0.43, 8.68, 16.96], [3.5, 8.67, 16.99], [5.81, 4.08, 17.0], [0.3, 5.79, 17.43], [3.62, 5.79, 17.43], [3.59, 0.29, 17.77], [0.27, 0.29, 17.78], [5.84, 9.58, 18.2], [3.47, 3.17, 18.21], [0.4, 3.18, 18.24], [5.8, 5.93, 18.8], [4.08, 9.43, 18.8], [5.76, 1.62, 18.81], [0.15, 9.42, 18.84], [7.61, 1.59, 19.15], [1.99, 9.39, 19.18], [3.68, 1.57, 19.19], [1.95, 5.08, 19.2], [7.36, 7.82, 19.75], [4.29, 7.83, 19.78], [1.91, 1.42, 19.79], [7.49, 10.72, 20.22], [4.17, 10.72, 20.22], [4.11, 5.23, 20.58], [7.51, 5.23, 20.56], [1.98, 7.01, 21.06], [4.28, 2.33, 21.0], [7.31, 2.33, 21.02], [1.98, 10.48, 21.63], [3.92, 7.11, 21.66], [1.96, 3.89, 21.7], [0.13, 7.09, 21.6], [0.06, 3.9, 21.95], [5.83, 7.08, 21.95], [4.02, 3.91, 21.99], [5.73, 0.28, 21.97], [0.29, 8.74, 22.53], [3.69, 8.71, 22.62], [5.83, 4.14, 22.53], [0.31, 5.82, 23.02], [3.66, 5.83, 23.06], [3.54, 0.53, 23.22], [0.19, 0.49, 23.21], [5.8, 9.57, 24.0], [3.63, 3.28, 23.86], [0.3, 3.29, 23.86], [5.87, 5.97, 24.37], [3.88, 9.27, 24.63], [5.78, 1.74, 24.75], [7.69, 9.28, 24.47], [7.68, 1.53, 24.66], [2.0, 9.44, 24.43], [3.7, 1.51, 24.71], [1.96, 4.96, 24.59], [7.54, 7.7, 25.23], [4.1, 7.64, 25.5], [1.92, 1.77, 25.38], [7.71, 10.86, 25.74], [4.07, 10.84, 25.71], [0.1, 7.18, 49.24], [2.05, 2.74, 48.54], [6.06, 2.66, 48.62], [0.35, 1.61, 49.37], [6.09, 10.04, 47.25], [0.13, 0.57, 47.36], [0.09, 5.83, 47.18], [1.92, 10.0, 47.03], [0.05, 1.72, 45.34], [2.09, 8.6, 45.21], [2.09, 3.13, 45.22], [0.28, 7.2, 45.1], [2.23, 9.97, 43.37], [3.98, 0.36, 43.26], [0.13, 0.37, 43.26], [5.85, 9.96, 43.14], [0.07, 7.21, 41.41], [2.07, 3.11, 41.29], [2.1, 8.62, 41.29], [0.26, 1.72, 41.18], [6.08, 9.97, 39.44], [0.13, 0.36, 39.33], [3.98, 0.37, 39.33], [2.01, 9.96, 39.21], [0.04, 1.71, 37.48], [2.11, 8.61, 37.36], [2.07, 3.12, 37.36], [0.29, 7.22, 37.25], [2.23, 9.97, 35.51], [3.98, 0.36, 35.41], [0.13, 0.37, 35.4], [5.85, 9.96, 35.28], [0.07, 7.21, 33.55], [2.07, 3.11, 33.44], [2.1, 8.62, 33.44], [0.26, 1.72, 33.32], [6.1, 10.17, 31.74], [0.12, 0.59, 31.27], [3.97, 0.5, 31.37], [1.97, 10.13, 31.46], [0.03, 1.79, 29.28], [2.08, 8.58, 29.86], [2.1, 3.2, 29.28], [0.28, 7.18, 29.64], [2.37, 9.43, 27.78], [4.01, 10.9, 28.1], [0.34, 10.68, 27.9], [5.83, 9.59, 27.81], [3.91, 1.68, 49.24], [5.92, 8.24, 48.54], [2.25, 8.16, 48.62], [4.23, 7.11, 49.37], [2.21, 4.54, 47.25], [4.0, 6.08, 47.36], [3.9, 0.32, 47.18], [5.73, 4.49, 47.03], [3.93, 7.22, 45.34], [5.9, 3.1, 45.21], [5.96, 8.63, 45.22], [4.09, 1.7, 45.1], [6.04, 4.46, 43.37], [0.17, 5.86, 43.26], [4.01, 5.87, 43.26], [1.97, 4.46, 43.14], [3.88, 1.71, 41.41], [5.95, 8.61, 41.29], [5.91, 3.12, 41.29], [4.14, 7.22, 41.18], [2.2, 4.46, 39.44], [4.01, 5.86, 39.33], [0.16, 5.87, 39.33], [5.82, 4.46, 39.21], [3.91, 7.21, 37.48], [5.92, 3.11, 37.36], [5.95, 8.62, 37.36], [4.1, 1.72, 37.25], [6.04, 4.46, 35.51], [0.17, 5.86, 35.41], [4.01, 5.87, 35.4], [1.97, 4.46, 35.28], [3.88, 1.71, 33.55], [5.95, 8.61, 33.44], [5.91, 3.12, 33.44], [4.14, 7.22, 33.32], [2.23, 4.32, 31.53], [4.08, 5.66, 31.62], [0.21, 5.71, 31.59], [5.88, 4.32, 31.25], [3.88, 7.17, 29.94], [5.93, 3.36, 29.02], [5.92, 8.5, 29.97], [4.16, 1.8, 29.19], [5.78, 4.82, 27.19], [7.64, 5.67, 27.99], [4.02, 6.6, 27.54], [2.02, 4.95, 27.47]], "largest_force_eV_per_A": 0.063}, "run_times": ["structure search with the learned potential PET-MAD and D3 (222 atoms): 896 s on 16 vCPUs (AMD EPYC).", "r²SCAN+rVV10 potentials and edges of a bulk crystal in our DFT code, 2 runs (8 to 36 atoms): 5 to 17 s each on 16 vCPUs (AMD EPYC).", "HSE06 band edges of a bulk crystal in our DFT code (36 atoms): 12 s on 60 vCPUs (AMD EPYC).", "HSE06 band edges of a bulk crystal in our DFT code (8 atoms): 9 s on 16 vCPUs (AMD EPYC).", "r²SCAN+rVV10 relaxation of a slab in our DFT code, 3 runs (96 to 222 atoms): 65 to 798 s each on 16 vCPUs (AMD EPYC).", "r²SCAN+rVV10 single point of a slab in our DFT code, 3 runs (96 to 222 atoms): 129 to 410 s each on 16 vCPUs (AMD EPYC, Intel Xeon)."]}